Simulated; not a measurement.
{"material": "Cmcm BaPd(010) on Pnma LaYO₃(100)", "family": "metals on semiconductors and insulators", "design": {"substrate": "LaYO3", "film": "BaPd", "fit": 1}, "method": "One abrupt interface between two stoichiometric slabs in vacuum, at 0 K, with the film strained to the substrate. Indices are on the axes of each space group's standard setting. Each crystal was relaxed beforehand in r²SCAN+rVV10 in VASP. The learned potential PET-MAD ranked its faces and endings, and with D3 chose the arrangement, and but for magnetic metals and some other magnets set the film's thinning and inner displacements and each slab's far face, which DFT holds as they are. r²SCAN+rVV10 in our DFT code (PAW, 480 eV, dipole correction) relaxed up to 6 Å on each side of the interface, and the same atoms of each slab alone, for up to three pairs of endings. The values are those of the pair with the highest work of separation less the cost of its two cuts, which is the potential's less what the bare slabs gain in DFT. Band edges are those of the unstrained bulk crystals in HSE06, plus any spin–orbit shift from r²SCAN in VASP, lined up by the atoms' potentials in each slab's middle, and followed to the interface along any field there.", "check_against_measurements": {"summary": "The barriers were compared with published measurements on 249 pairs, whatever face was measured and with a pair's two barriers related by its measured gap, and were 0.45 eV off for electrons and 0.53 for holes (root mean square), with the largest misses on wide gaps. Their differences between two substrates under one metal beat predicting none, though for electrons only narrowly without the gaps of over 5 eV, but those between two metals on one substrate didn't: they were 0.44 eV off against 0.38, though 70% of those measured at 0.2 eV or more had the right sign. The works were compared with those of 62 pairs, mostly from liquid drops on ceramics or glass and then raised by 28% (the median by which the solid metals' calculated surface energies exceed their liquids' measured surface tensions), and were 0.76 J/m² too high on average, most of all on nitrides, SiC and diamond, and their differences were worse than predicting none (1.04 against 0.54 J/m²). The dipole is unchecked. Where two metals' barriers were calculated to differ by 0.65 eV or more, the measured difference was typically a third of that, so a ranking of metals is the calculation's, and may not hold in real contacts. The 25 electron barriers that were calculated at 0.6 eV or less, with 1.5 eV or more for holes, were 0.5 eV too low on average. About a fifth of the library was added after this comparison: most of its magnets, ordered alloys and semimetals, every crystal of over 24 atoms, and those with Pr, Nd or a noble gas. Eleven electron barriers with those metals, seven of them Cr's, were then 0.77 eV off, or 0.43 without Cr on BN, which was 2.2 eV too low. Three more were stopped unfinished.", "properties": {"electron barrier": {"bar": "missed, with an error in a change of substrate of 0.63 eV, against a bar of 0.40 and 1.31 for predicting no change", "least_change_taken_as_resolved": "0.65 eV"}, "hole barrier": {"bar": "missed, with an error in a change of substrate of 0.80 eV, against a bar of 0.40 and 1.71 for predicting no change", "least_change_taken_as_resolved": "0.8 eV"}}, "failed": {"a barrier's change between two metals on one substrate": "an error of 0.44 eV, against a bar of 0.40 and 0.38 for predicting no change", "work of separation": "an error in a change of 1.04 J/m², against a bar of 0.45 and 0.54 for predicting no change"}}, "known_limit": "Against measurements of liquid metals on crystals with a gap, this method's works of separation did worse than predicting no change. They are those of ideal, clean faces, and can be many times the measured ones, above all on diamond, SiC and nitrides.", "warnings": ["Nothing tests how far the two crystals would react in time, or whether this interface could be grown. Other faces, endings or oxygen contents can give very different values."], "caution": "Some of these results are doubtful; see the notes after them.", "substrate": {"formula": "LaYO3", "space_group": "Pnma", "lattice_lengths_A": [6.075, 8.487, 5.868], "face": "(100)", "cells_in_the_ending": 1, "outer_planes_before_relaxing": "O₂, LaO at 0.8 Å, Y₂ at 1.2 Å, LaO at 1.5 Å", "on_the_relaxed_bare_face": "each element's outermost atom lies at a depth of 0.0 Å for O, 0.6 Å for La and 0.8 Å for Y", "hse06_gap_eV": 6.36, "r2scan_rvv10_gap_without_spin_orbit_coupling_eV": 4.99, "spin_orbit_coupling_included": true, "bare_ionisation_energy_eV": 6.52, "bare_electron_affinity_eV": 0.17}, "film": {"formula": "BaPd", "space_group": "Cmcm", "lattice_lengths_A": [4.395, 11.812, 4.611], "face": "(010)", "cells_in_the_ending": 1, "outer_planes_before_relaxing": "Ba, Pd at 0.8 Å, Pd at 2.5 Å", "on_the_relaxed_bare_face": "each element's outermost atom lies at a depth of 0.0 Å for Ba and 1.0 Å for Pd", "note": "The lattice lengths are the unstrained crystal's, and the bare levels the strained film's.", "bare_work_function_eV": 2.08}, "fit": "8 cells of BaPd(010) on 3 of LaYO₃(100), with [100] along [010], in 149.4 Å² and 244 atoms; the film is strained by −3.4% and −4.6% in the plane and +6.1% along its normal", "values": {"electron_barrier_eV": 2.17, "hole_barrier_eV": 4.18, "work_of_separation_J_per_m2": 0.75, "shortest_distance_across_A": 2.55, "interface_dipole_eV": -0.26}, "standard_errors": {}, "definitions": {"electron_barrier_eV": "The substrate's conduction edge less the Fermi level.", "hole_barrier_eV": "The Fermi level less the substrate's valence edge.", "work_of_separation_J_per_m2": "The energy to part the interface into two relaxed slabs, with the film still strained.", "shortest_distance_across_A": "The shortest distance between an atom of the substrate and one of the film.", "interface_dipole_eV": "How far joining raises the film's levels against the substrate's, from where a common vacuum level puts them."}, "search": ["the learned potential PET-MAD, with D3's dispersion, relaxed 32 placings, and has a work of separation of 0.84 J/m² for this one", "LaYO₃ ends, before relaxing and in one cell of its face, in O₂, LaO at 0.8 Å, Y₂ at 1.2 Å, LaO at 1.5 Å", "BaPd ends, before relaxing and in one cell of its face, in Ba, Pd at 0.8 Å, Pd at 2.5 Å"], "other_endings": [], "bonding": "shortest distance across 2.55 Å (Ba–O, the film's atom first); contacts within 1.17 times their covalent radii and 0.7 Å of both atoms' shortest: Ba–O 4.0 per nm² at 2.55–2.70 Å, Pd–La 2.0 per nm² at 3.11–3.91 Å, Pd–Y 1.3 per nm² at 3.19 Å, Ba–Y 1.3 per nm² at 3.75 Å", "structure": {"cell_A": [[0.0, 8.487, 0.0], [-17.603, 0.0, 0.0], [0.0, 0.0, 43.2]], "symbols": "O O O La Y Y La O O O O O O La Y Y La O O O O O O La Y Y La O O O O O O La Y Y La O O O O O O La Y Y La O O O O O O La Y Y La O O O O O O La Y Y La O O O O O O La Y Y La O O O O O O La Y Y La O O O O O O La Y Y La O O O O O O La Y Y La O O O O O O La Y Y La O O O O O O La Y Y La O O O O O O La Y Y La O O O O O O La Y Y La O O O O O O La Y Y La O O O O O O La Y Y La O O O O O O La Y Y La O O O Ba Pd Pd Ba Ba Pd Pd Ba Ba Pd Pd Ba Ba Pd Pd Ba Ba Pd Pd Ba Ba Pd Pd Ba Ba Pd Pd Ba Ba Pd Pd Ba Ba Pd Pd Ba Ba Pd Pd Ba Ba Pd Pd Ba Ba Pd Pd Ba Ba Pd Pd Ba Ba Pd Pd Ba Ba Pd Pd Ba Ba Pd Pd Ba", "substrate_atoms": 180, "positions_from_the_learned_potential_A": [[-6.62, 4.11, 7.04], [-6.62, 0.13, 7.04], [-9.45, 2.12, 7.5], [-11.79, 6.36, 7.69], [-8.63, 0.1, 7.9], [-8.63, 4.14, 7.9], [-5.81, 2.12, 7.99], [-8.16, 6.36, 8.11], [-10.47, 4.88, 9.06], [-10.47, 7.86, 9.06], [-7.73, 3.69, 9.77], [-7.73, 0.55, 9.77], [-10.96, 2.12, 10.45], [-8.94, 6.37, 10.53], [-11.71, 0.01, 10.85], [-11.7, 4.23, 10.85], [-8.71, 2.12, 11.21], [-6.59, 6.37, 11.15], [-9.93, 4.83, 12.06], [-9.93, 7.9, 12.06], [-6.99, 3.66, 12.74], [-6.99, 0.59, 12.74], [-9.56, 2.12, 13.55], [-11.64, 6.37, 13.61], [-8.8, 0.0, 13.92], [-8.8, 4.24, 13.92], [-5.96, 2.12, 14.22], [-8.04, 6.37, 14.28], [-10.61, 4.83, 15.09], [-10.61, 7.9, 15.09], [-7.68, 3.66, 15.77], [-7.68, 0.59, 15.77], [-10.97, 2.12, 16.59], [-8.89, 6.37, 16.65], [-11.74, 0.0, 16.95], [-11.74, 4.24, 16.95], [-8.71, 2.12, 17.25], [-6.63, 6.37, 17.32], [-9.93, 4.83, 18.13], [-9.93, 7.9, 18.13], [-6.99, 3.66, 18.81], [-6.99, 0.59, 18.81], [-9.52, 2.12, 19.64], [-11.64, 6.36, 19.67], [-8.8, 8.48, 19.99], [-8.81, 4.25, 19.99], [-5.98, 2.13, 20.26], [-8.04, 6.36, 20.4], [-10.63, 4.84, 21.17], [-10.62, 7.88, 21.18], [-7.62, 3.62, 21.82], [-7.61, 0.63, 21.81], [-10.93, 2.12, 22.51], [-8.85, 6.36, 22.77], [-11.65, 8.47, 23.02], [-11.65, 4.26, 23.02], [-8.8, 2.12, 23.23], [-6.59, 6.37, 23.37], [-9.62, 4.45, 23.94], [-9.62, 8.28, 23.94], [-0.75, 4.11, 7.04], [-0.75, 0.13, 7.04], [-3.59, 2.12, 7.5], [-5.92, 6.36, 7.69], [-2.77, 0.1, 7.9], [-2.77, 4.14, 7.9], [-17.54, 2.12, 7.99], [-2.29, 6.36, 8.11], [-4.6, 4.88, 9.06], [-4.6, 7.86, 9.06], [-1.86, 3.69, 9.77], [-1.86, 0.55, 9.77], [-5.1, 2.12, 10.45], [-3.07, 6.37, 10.53], [-5.84, 0.01, 10.85], [-5.84, 4.23, 10.85], [-2.85, 2.12, 11.21], [-0.72, 6.37, 11.15], [-4.06, 4.83, 12.06], [-4.06, 7.9, 12.06], [-1.13, 3.66, 12.74], [-1.13, 0.59, 12.74], [-3.7, 2.12, 13.55], [-5.77, 6.37, 13.61], [-2.93, 0.0, 13.92], [-2.93, 4.24, 13.92], [-0.09, 2.12, 14.22], [-2.17, 6.37, 14.28], [-4.74, 4.83, 15.09], [-4.74, 7.9, 15.09], [-1.81, 3.66, 15.77], [-1.81, 0.59, 15.77], [-5.1, 2.12, 16.59], [-3.03, 6.37, 16.65], [-5.87, 0.0, 16.95], [-5.87, 4.24, 16.95], [-2.84, 2.12, 17.25], [-0.76, 6.37, 17.32], [-4.06, 4.83, 18.13], [-4.06, 7.9, 18.13], [-1.13, 3.66, 18.81], [-1.13, 0.59, 18.81], [-3.64, 2.12, 19.72], [-5.79, 6.36, 19.61], [-2.91, 8.46, 20.01], [-2.91, 4.26, 20.02], [-0.14, 2.12, 20.3], [-2.13, 6.36, 20.48], [-4.79, 4.81, 21.1], [-4.77, 7.89, 21.12], [-1.77, 3.67, 21.94], [-1.78, 0.56, 21.94], [-5.22, 2.12, 22.7], [-2.95, 6.37, 22.9], [-5.82, 8.39, 22.88], [-5.82, 4.34, 22.88], [-3.04, 2.12, 23.3], [-0.73, 6.36, 23.58], [-3.89, 4.46, 24.0], [-3.89, 8.27, 24.01], [-12.48, 4.11, 7.04], [-12.48, 0.13, 7.04], [-15.32, 2.12, 7.5], [-0.05, 6.36, 7.69], [-14.5, 0.1, 7.9], [-14.5, 4.14, 7.9], [-11.67, 2.12, 7.99], [-14.03, 6.36, 8.11], [-16.34, 4.88, 9.06], [-16.34, 7.86, 9.06], [-13.59, 3.69, 9.77], [-13.59, 0.55, 9.77], [-16.83, 2.12, 10.45], [-14.8, 6.37, 10.53], [-17.57, 0.01, 10.85], [-17.57, 4.23, 10.85], [-14.58, 2.12, 11.21], [-12.46, 6.37, 11.15], [-15.8, 4.83, 12.06], [-15.8, 7.9, 12.06], [-12.86, 3.66, 12.74], [-12.86, 0.59, 12.74], [-15.43, 2.12, 13.55], [-17.51, 6.37, 13.61], [-14.67, 0.0, 13.92], [-14.67, 4.24, 13.92], [-11.83, 2.12, 14.22], [-13.91, 6.37, 14.28], [-16.48, 4.83, 15.09], [-16.48, 7.9, 15.09], [-13.54, 3.66, 15.77], [-13.54, 0.59, 15.77], [-16.84, 2.12, 16.59], [-14.76, 6.37, 16.65], [0.0, 0.0, 16.95], [0.0, 4.24, 16.95], [-14.58, 2.12, 17.25], [-12.5, 6.37, 17.32], [-15.8, 4.83, 18.13], [-15.8, 7.9, 18.13], [-12.86, 3.66, 18.81], [-12.86, 0.59, 18.81], [-15.44, 2.12, 19.73], [-17.5, 6.37, 19.61], [-14.64, 8.49, 19.98], [-14.64, 4.24, 19.98], [-11.82, 2.12, 20.27], [-13.92, 6.36, 20.39], [-16.5, 4.84, 21.14], [-16.5, 7.89, 21.14], [-13.47, 3.65, 21.84], [-13.46, 0.59, 21.83], [-16.99, 2.12, 22.73], [-14.64, 6.36, 22.74], [-17.47, 8.38, 22.93], [-17.47, 4.35, 22.93], [-14.68, 2.12, 23.2], [-12.46, 6.36, 23.39], [-15.5, 4.48, 24.0], [-15.5, 8.25, 24.0], [-16.23, 6.36, 36.16], [-14.03, 4.24, 35.18], [-16.24, 4.25, 33.53], [-14.04, 6.36, 32.66], [-16.24, 4.2, 30.0], [-14.07, 6.37, 29.22], [-16.33, 6.37, 27.72], [-14.27, 8.4, 26.36], [-11.83, 6.36, 36.16], [-9.63, 4.24, 35.18], [-11.83, 4.25, 33.53], [-9.64, 6.36, 32.66], [-11.84, 4.17, 29.84], [-9.63, 6.37, 29.16], [-11.9, 6.37, 27.62], [-9.68, 8.47, 26.46], [-7.43, 6.36, 36.16], [-5.23, 4.24, 35.18], [-7.43, 4.25, 33.53], [-5.24, 6.36, 32.66], [-7.4, 4.22, 29.8], [-5.23, 6.37, 29.12], [-7.44, 6.37, 27.46], [-5.07, 8.42, 26.39], [-3.03, 6.36, 36.16], [-0.83, 4.24, 35.18], [-3.03, 4.25, 33.53], [-0.84, 6.36, 32.66], [-3.08, 4.19, 29.93], [-0.89, 6.37, 29.32], [-2.98, 6.37, 27.59], [-0.83, 8.41, 26.54], [-16.23, 2.12, 36.16], [-14.03, 8.48, 35.18], [-16.24, 0.0, 33.53], [-14.04, 2.12, 32.66], [-16.24, 0.04, 30.0], [-14.1, 2.12, 29.12], [-16.3, 2.12, 27.46], [-14.26, 4.33, 26.36], [-11.83, 2.12, 36.16], [-9.63, 8.48, 35.18], [-11.83, 0.0, 33.53], [-9.64, 2.12, 32.66], [-11.84, 0.07, 29.85], [-9.48, 2.12, 29.01], [-12.41, 2.12, 25.24], [-9.68, 4.27, 26.46], [-7.43, 2.12, 36.16], [-5.23, 8.48, 35.18], [-7.43, 0.0, 33.53], [-5.24, 2.12, 32.66], [-7.4, 0.04, 29.8], [-5.25, 2.13, 28.8], [-7.39, 2.12, 26.81], [-5.07, 4.31, 26.39], [-3.03, 2.12, 36.16], [-0.83, 8.48, 35.18], [-3.03, 0.0, 33.53], [-0.84, 2.12, 32.66], [-3.08, 0.06, 29.94], [-0.9, 2.13, 29.1], [-2.94, 2.12, 27.19], [-0.83, 4.33, 26.54]], "relaxed_positions_A": [[-6.62, 4.11, 7.04], [-6.62, 0.13, 7.04], [-9.45, 2.12, 7.5], [-11.79, 6.36, 7.69], [-8.63, 0.1, 7.9], [-8.63, 4.14, 7.9], [-5.81, 2.12, 7.99], [-8.16, 6.36, 8.11], [-10.47, 4.88, 9.06], [-10.47, 7.86, 9.06], [-7.73, 3.69, 9.77], [-7.73, 0.55, 9.77], [-10.96, 2.12, 10.45], [-8.94, 6.37, 10.53], [-11.71, 0.01, 10.85], [-11.7, 4.23, 10.85], [-8.71, 2.12, 11.21], [-6.59, 6.37, 11.15], [-9.93, 4.83, 12.06], [-9.93, 7.9, 12.06], [-6.99, 3.66, 12.74], [-6.99, 0.59, 12.74], [-9.56, 2.12, 13.55], [-11.64, 6.37, 13.61], [-8.8, 0.0, 13.92], [-8.8, 4.24, 13.92], [-5.96, 2.12, 14.22], [-8.04, 6.37, 14.28], [-10.61, 4.83, 15.09], [-10.61, 7.9, 15.09], [-7.68, 3.66, 15.77], [-7.68, 0.59, 15.77], [-10.97, 2.12, 16.59], [-8.89, 6.37, 16.65], [-11.74, 0.0, 16.95], [-11.74, 4.24, 16.95], [-8.71, 2.12, 17.25], [-6.63, 6.37, 17.32], [-9.93, 4.83, 18.13], [-9.93, 7.9, 18.13], [-6.99, 3.66, 18.81], [-6.99, 0.59, 18.81], [-9.53, 2.12, 19.61], [-11.64, 6.37, 19.7], [-8.8, 8.49, 19.99], [-8.8, 4.24, 19.99], [-5.97, 2.12, 20.28], [-8.05, 6.37, 20.35], [-10.62, 4.82, 21.16], [-10.62, 7.91, 21.15], [-7.59, 3.62, 21.8], [-7.59, 0.63, 21.8], [-10.9, 2.12, 22.5], [-8.86, 6.36, 22.74], [-11.63, 8.48, 23.05], [-11.63, 4.25, 23.05], [-8.78, 2.12, 23.25], [-6.58, 6.36, 23.26], [-9.61, 4.46, 23.92], [-9.61, 8.27, 23.92], [-0.75, 4.11, 7.04], [-0.75, 0.13, 7.04], [-3.59, 2.12, 7.5], [-5.92, 6.36, 7.69], [-2.77, 0.1, 7.9], [-2.77, 4.14, 7.9], [-17.54, 2.12, 7.99], [-2.29, 6.36, 8.11], [-4.6, 4.88, 9.06], [-4.6, 7.86, 9.06], [-1.86, 3.69, 9.77], [-1.86, 0.55, 9.77], [-5.1, 2.12, 10.45], [-3.07, 6.37, 10.53], [-5.84, 0.01, 10.85], [-5.84, 4.23, 10.85], [-2.85, 2.12, 11.21], [-0.72, 6.37, 11.15], [-4.06, 4.83, 12.06], [-4.06, 7.9, 12.06], [-1.13, 3.66, 12.74], [-1.13, 0.59, 12.74], [-3.7, 2.12, 13.55], [-5.77, 6.37, 13.61], [-2.93, 0.0, 13.92], [-2.93, 4.24, 13.92], [-0.09, 2.12, 14.22], [-2.17, 6.37, 14.28], [-4.74, 4.83, 15.09], [-4.74, 7.9, 15.09], [-1.81, 3.66, 15.77], [-1.81, 0.59, 15.77], [-5.1, 2.12, 16.59], [-3.03, 6.37, 16.65], [-5.87, 0.0, 16.95], [-5.87, 4.24, 16.95], [-2.84, 2.12, 17.25], [-0.76, 6.37, 17.32], [-4.06, 4.83, 18.13], [-4.06, 7.9, 18.13], [-1.13, 3.66, 18.81], [-1.13, 0.59, 18.81], [-3.63, 2.12, 19.7], [-5.8, 6.36, 19.64], [-2.9, 8.47, 20.04], [-2.9, 4.26, 20.04], [-0.13, 2.12, 20.33], [-2.13, 6.36, 20.45], [-4.78, 4.79, 21.1], [-4.78, 7.94, 21.1], [-1.75, 3.68, 21.93], [-1.75, 0.56, 21.94], [-5.2, 2.12, 22.67], [-2.94, 6.37, 22.92], [-5.81, 8.4, 22.9], [-5.81, 4.33, 22.9], [-3.03, 2.12, 23.33], [-0.71, 6.36, 23.58], [-3.89, 4.48, 24.0], [-3.89, 8.26, 24.0], [-12.48, 4.11, 7.04], [-12.48, 0.13, 7.04], [-15.32, 2.12, 7.5], [-0.05, 6.36, 7.69], [-14.5, 0.1, 7.9], [-14.5, 4.14, 7.9], [-11.67, 2.12, 7.99], [-14.03, 6.36, 8.11], [-16.34, 4.88, 9.06], [-16.34, 7.86, 9.06], [-13.59, 3.69, 9.77], [-13.59, 0.55, 9.77], [-16.83, 2.12, 10.45], [-14.8, 6.37, 10.53], [-17.57, 0.01, 10.85], [-17.57, 4.23, 10.85], [-14.58, 2.12, 11.21], [-12.46, 6.37, 11.15], [-15.8, 4.83, 12.06], [-15.8, 7.9, 12.06], [-12.86, 3.66, 12.74], [-12.86, 0.59, 12.74], [-15.43, 2.12, 13.55], [-17.51, 6.37, 13.61], [-14.67, 0.0, 13.92], [-14.67, 4.24, 13.92], [-11.83, 2.12, 14.22], [-13.91, 6.37, 14.28], [-16.48, 4.83, 15.09], [-16.48, 7.9, 15.09], [-13.54, 3.66, 15.77], [-13.54, 0.59, 15.77], [-16.84, 2.12, 16.59], [-14.76, 6.37, 16.65], [0.0, 0.0, 16.95], [0.0, 4.24, 16.95], [-14.58, 2.12, 17.25], [-12.5, 6.37, 17.32], [-15.8, 4.83, 18.13], [-15.8, 7.9, 18.13], [-12.86, 3.66, 18.81], [-12.86, 0.59, 18.81], [-15.44, 2.12, 19.7], [-17.5, 6.36, 19.64], [-14.64, 8.49, 19.99], [-14.64, 4.24, 19.99], [-11.82, 2.12, 20.29], [-13.94, 6.37, 20.35], [-16.51, 4.8, 21.14], [-16.51, 7.93, 21.14], [-13.44, 3.65, 21.82], [-13.44, 0.59, 21.82], [-16.96, 2.12, 22.72], [-14.6, 6.36, 22.75], [-17.45, 8.4, 22.98], [-17.45, 4.33, 22.98], [-14.66, 2.12, 23.21], [-12.41, 6.36, 23.29], [-15.46, 4.48, 23.96], [-15.46, 8.24, 23.96], [-16.24, 6.37, 36.22], [-14.05, 4.24, 35.23], [-16.25, 4.25, 33.58], [-14.05, 6.37, 32.72], [-16.24, 4.2, 30.06], [-14.04, 6.37, 29.29], [-16.31, 6.37, 27.78], [-14.31, 8.39, 26.4], [-11.84, 6.37, 36.22], [-9.65, 4.24, 35.23], [-11.85, 4.25, 33.58], [-9.65, 6.37, 32.72], [-11.84, 4.19, 29.89], [-9.66, 6.37, 29.21], [-11.92, 6.37, 27.58], [-9.67, 8.43, 26.47], [-7.44, 6.37, 36.22], [-5.24, 4.24, 35.23], [-7.45, 4.25, 33.58], [-5.25, 6.37, 32.72], [-7.42, 4.21, 29.86], [-5.23, 6.37, 29.25], [-7.41, 6.37, 27.58], [-5.05, 8.4, 26.44], [-3.04, 6.37, 36.22], [-0.84, 4.24, 35.23], [-3.04, 4.25, 33.58], [-0.85, 6.37, 32.72], [-3.08, 4.19, 30.01], [-0.87, 6.37, 29.41], [-2.98, 6.37, 27.68], [-0.83, 8.36, 26.59], [-16.24, 2.12, 36.22], [-14.05, 8.48, 35.23], [-16.25, 0.01, 33.58], [-14.05, 2.12, 32.72], [-16.24, 0.05, 30.06], [-14.09, 2.12, 29.12], [-16.3, 2.12, 27.48], [-14.31, 4.34, 26.4], [-11.84, 2.12, 36.22], [-9.65, 8.48, 35.23], [-11.85, 0.01, 33.58], [-9.65, 2.12, 32.72], [-11.84, 0.06, 29.89], [-9.46, 2.12, 28.95], [-12.37, 2.12, 25.31], [-9.67, 4.31, 26.47], [-7.44, 2.12, 36.22], [-5.24, 8.48, 35.23], [-7.45, 0.01, 33.58], [-5.25, 2.12, 32.72], [-7.42, 0.04, 29.86], [-5.26, 2.12, 28.84], [-7.4, 2.12, 26.85], [-5.05, 4.34, 26.44], [-3.04, 2.12, 36.22], [-0.84, 8.48, 35.23], [-3.04, 0.01, 33.58], [-0.85, 2.12, 32.72], [-3.08, 0.06, 30.01], [-0.89, 2.12, 29.13], [-2.94, 2.12, 27.24], [-0.83, 4.37, 26.59]], "largest_force_eV_per_A": 0.062}, "notes_on_the_results": {"warnings": ["The joined cell has rearranged, moving an atom of Pd in BaPd by 2.1 Å, and another search could end elsewhere."]}, "run_times": ["structure search with the learned potential PET-MAD and D3 (244 atoms): 566 s on 16 vCPUs (AMD EPYC).", "r²SCAN+rVV10 potentials and edges of a bulk crystal in our DFT code (20 atoms): 8 s on 16 vCPUs (AMD EPYC).", "HSE06 band edges of a bulk crystal in our DFT code (20 atoms): 29 s on 60 vCPUs (AMD EPYC).", "r²SCAN+rVV10 relaxation of a slab in our DFT code, 2 runs (180 to 244 atoms): 212 to 1,919 s each on 16 vCPUs (AMD EPYC).", "r²SCAN+rVV10 single point of a slab in our DFT code (244 atoms): 563 s on 60 vCPUs (AMD EPYC).", "r²SCAN+rVV10 single point of a slab in our DFT code (180 atoms): 219 s on 16 vCPUs (AMD EPYC).", "r²SCAN+rVV10 relaxation of a slab in our DFT code (64 atoms): 298 s on 16 vCPUs (Intel Xeon).", "r²SCAN+rVV10 single point of a slab in our DFT code (64 atoms): 200 s on 16 vCPUs (AMD EPYC)."]}